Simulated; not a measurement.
{"what": "One Ne atom of 25 eV hits a rearranged form of bare β-Si₃N₄(0001), along the normal, as an ion from a plasma would", "aimed_at": "point 1 of an evenly scattered sequence", "series": "Other records change one of the energy, the projectile, the angle, the aim and the surface.", "method": "Born–Oppenheimer dynamics on r²SCAN forces from plane-wave PAW DFT in VASP, at a cutoff of 400 eV, with the PAW files Si_GW, N_GW_new, H_GW and Ne_GW, the Γ point, Gaussian smearing of 0.08 eV and no dipole correction. Our script moved the atoms by velocity Verlet, with a varying time step. The slab was relaxed in r²SCAN, to forces of 0.02 eV/Å, and starts at rest, with no thermal or zero-point motion. The Ne arrives as a neutral atom with 25 eV far from the surface, and stands for an ion that has been neutralised on its way in. The atoms at the slab's back are on weak springs, with friction and a mass of at least 16 daltons, so that they take up the shock as a deep solid would. Atoms over 4.9 Å to the side of the first contact have a weaker friction, which takes up what would have spread sideways, unless the projectile has touched them or they're off their sites. Spin-polarised states are tried as atoms come loose. They're also tried every 70 steps while a bond is broken. If a trial's state is lower, and the atom or group that gains the moment is loose, that gets the difference back as motion, having been pulled back by too high a state. Otherwise the difference is lost. Whatever comes clear of the slab is taken out of the cell, and its energy is corrected for the rest of its way by calculating it and the slab apart. The run ends 60 fs after the last atom had 1 eV or was on its way out, or at a limit of time or steps. It goes on for up to 510 fs after the hardest collision while a halogen, or a projectile heavier than He, is driven in and most of the energy is potential, since it may then rebound. If a bond has changed, an atom other than H is over 2 Å from its place, or the slab has gained or lost an atom, it's then relaxed with its back held, which is a sudden quench.", "surface": "The slab was cut from the bulk crystal, with five atomic planes. Its lowest layers are held at the bulk's places, and their cut bonds are capped with H. Its top was annealed with the learned potential PET-MAD-S 1.6, and r²SCAN+rVV10 then chose among several forms. This is the cleaved face, whose threefold Si and twofold N atoms have states in the gap. The crystal's own narrow channels run straight through the slab, to its held back. All that, and any count in its name, describes the surface as it was first made. A further search with nothing added, on learned potentials and then in DFT, found a rearranged form, which is the start here. Its energy against the first, in eV a cell, is -1.51 in r²SCAN+rVV10, -1.93 in RPBE and -1.71 in rev-vdW-DF2. Back bonds broken: 3 Si–N. New ones: 9 Si–N. Pairs of tetrahedra that share an edge, which may be unusually reactive: 9, against 0 at first. A real surface needn't have this form. The cell is Si₄₅N₆₀H₁₈, over 150 Å², and 7.5 Å thick. Here only 60 atoms count as its back, and the rest are free.", "known_errors": "This is one trajectory, and no yield or mean. The first collision changes smoothly with the aim and the energy, but what leaves and what damage stays can change wholly with a shift of a few tenths of an Å, as a real surface's vibrations would bring. The surface is undamaged, where one under a plasma is soon disordered. The electrons stay in their ground state, so an ion's neutralisation energy and any heating of the electrons are left out. Along the part of its path that lies no more than 1 Å outside the slab, Lindhard and Scharff's formula puts the projectile's loss to them at 1.6 eV (6% of its energy), which is only a rough guide for so slow an atom, and ignores the slab's gap, which should lessen it. The usual cells' sizes and frictions were tested with the learned potential NEP89 and a ZBL repulsion, on 780 impacts of Ar at 25 to 75 eV on 13 surfaces, against cells of about 800 to 1,500 atoms, which for the amorphous ones were wider but no deeper. The projectile's fate was the same in 97%, and the energy that it kept differed by a mean 0.4% of the impact's. Where either cell lost an atom off its top, both lost as many in about 70%. The counts of broken bonds differed by 28% of their mean. This sort of impact hasn't been checked against measurements.", "depths": "Depths count down from the host's top, which is the highest atom of its own elements in the slab at rest, outside any loose molecule, and are negative above that. Bonds are judged by distance.", "first_atoms_near_the_line_of_flight_in_r²SCAN": [{"atom": "N", "depth_Å": 0.78, "off_the_line_by_Å": 1.78, "bonded_to": "3 Si", "its_shortest_bond_Å": 1.73, "Bader_charge_e": -2.25}, {"atom": "Si", "depth_Å": 1.86, "off_the_line_by_Å": 0.46, "bonded_to": "4 N", "its_shortest_bond_Å": 1.73, "Bader_charge_e": 3.04}, {"atom": "N", "depth_Å": 1.71, "off_the_line_by_Å": 1.51, "bonded_to": "3 Si", "its_shortest_bond_Å": 1.77, "Bader_charge_e": -2.27}, {"atom": "N", "depth_Å": 1.88, "off_the_line_by_Å": 1.54, "bonded_to": "3 Si", "its_shortest_bond_Å": 1.77, "Bader_charge_e": -2.28}], "outcome_in_r²SCAN": "The Ne is reflected, and keeps 5.62 eV (22.5% of its energy). Nothing else leaves within 171 fs. No bond is left broken or new.", "the_trajectory_in_r²SCAN": {"fs": 171, "steps": 92, "the_projectile's_greatest_depth_Å": 1.04, "its_closest_approaches_Å": {"N": 1.7, "Si": 1.23}, "what_came_clear": [{"what": "Ne", "through": "the top", "clear_after_fs": 81, "kinetic_energy_far_away_eV": 5.62, "degrees_from_the_normal": 26, "turned_by_degrees": 154, "cost_of_the_rest_of_its_way_when_taken_out_eV": 0.02}], "greatest_kinetic_energy_of_one_of_the_slab's_atoms_eV": {"Si": {"in_the_trajectory": 6.03, "from_a_head-on_collision_of_two_free_atoms": 24.33}, "N": {"in_the_trajectory": 3.78, "from_a_head-on_collision_of_two_free_atoms": 24.18}}, "where_the_energy_is_at_the_end_eV": {"the_motion_of_all_that_left": 5.62, "the_motion_of_all_that_stayed": 5.98, "potential_energy": 5.37, "taken_up_by_friction": 8.08, "lost_by_the_total's_error": -0.05}, "some_steps": {"columns": ["fs", "the projectile's depth, Å", "its kinetic energy, eV", "its nearest atom, Å", "the slab's kinetic energy, eV", "the potential energy, eV"], "rows": [[0.8, -1.52, 25.02, "N 2.90", 0.0, -0.01], [5.0, -0.87, 24.77, "N 2.43", 0.0, 0.2], [9.3, -0.23, 23.51, "N 2.06", 0.03, 1.42], [13.6, 0.39, 19.23, "Si 1.56", 0.28, 5.41], [18.3, 0.9, 6.5, "Si 1.23", 3.33, 15.2], [20.5, 1.01, 3.67, "Si 1.31", 7.11, 14.14], [30.4, 0.89, 5.2, "N 2.08", 9.48, 10.2], [39.2, 0.53, 5.57, "N 2.06", 5.85, 13.25], [48.0, 0.08, 4.72, "N 1.92", 5.83, 13.52], [57.5, -0.47, 5.14, "N 2.22", 6.55, 11.58], [66.6, -1.06, 5.5, "N 2.55", 6.31, 10.9], [75.5, -1.64, 5.63, "N 2.99", 6.39, 10.27], [115.8, null, null, null, 7.12, 7.3], [157.0, null, null, null, 5.44, 6.62]]}}, "the_hardest_collision": {"about": "The step with the greatest force on the projectile, before anything had left. Its potential energy counts from the slab at rest and the projectile far away, and is a single point in each method on r²SCAN's structures.", "fs": 18.3, "depth_Å": 0.9, "nearest_atom": "Si", "distance_Å": 1.23, "the_projectile's_kinetic_energy_eV": 6.5, "potential_energy_eV": {"r²SCAN": 15.2, "r²SCAN+rVV10": 15.09, "PBEsol": 15.0, "RPBE": 16.16}, "the_methods'_spread": "1.16 eV, which is 5% of the impact's energy"}, "starting_structure": {"about": "36 atoms at and beneath the first contact, relaxed in r²SCAN. All places are in Cartesian Å, with x and y from the aim, and z from the host's top. The line of flight crosses x = y = 0 at z = 1.99.", "cell": [[-6.579, 11.395, 0.0], [-13.158, 0.0, 0.0], [0.0, 0.0, 21.5]], "r²SCAN_gap_on_these_k-points_eV": 3.24, "atoms": ["N -2.62 2.99 0.00", "N 0.45 -3.38 -0.46", "N 0.45 4.22 -0.46", "N 2.87 1.80 -0.53", "N -3.71 -2.00 -0.53", "Si -1.06 3.11 -0.61", "Si 2.79 0.11 -0.66", "N 0.05 1.78 -0.78", "Si 1.53 2.92 -0.90", "N -1.05 -1.08 -1.71", "Si -0.14 0.44 -1.86", "N 1.54 -0.16 -1.88", "Si -2.77 -1.41 -1.93", "Si 3.81 2.39 -1.93", "Si -0.09 -2.56 -1.94", "N -3.85 -0.08 -1.99", "N -1.28 -3.78 -2.19", "N -1.28 3.81 -2.19", "N -0.73 1.16 -3.36", "Si 2.56 -2.91 -3.39", "Si -4.02 0.89 -3.39", "N 0.87 -2.59 -3.40", "N 3.31 1.48 -3.40", "N -3.27 -2.32 -3.40", "N 3.35 -1.38 -3.42", "N -3.23 2.42 -3.42", "Si 2.35 0.03 -3.44", "Si -1.55 2.71 -3.44", "Si -0.40 0.30 -4.86", "N 1.32 0.12 -4.86", "N -1.08 -1.29 -4.86", "Si -0.04 -2.67 -4.86", "Si -2.79 -1.50 -4.86", "N -3.49 0.09 -4.86", "N -1.06 3.53 -4.86", "N -0.85 1.14 -6.31"]}, "run_times": ["r²SCAN relaxation in VASP (123 atoms): 603 s on 32 vCPUs (Intel Xeon).", "single points of a free atom or molecule in VASP, in several spin states (r²SCAN) (1 atoms): 35 s on 16 vCPUs (AMD EPYC).", "a leg of a r²SCAN trajectory in VASP (124 atoms): 5,998 s on 32 vCPUs (AMD EPYC).", "single points in VASP (r²SCAN, r²SCAN+rVV10, PBEsol, RPBE), 2 runs (123 to 124 atoms): 284 to 311 s each on 32 vCPUs (AMD EPYC).", "single points of a free atom or molecule in VASP, in several spin states (r²SCAN, r²SCAN+rVV10, PBEsol, RPBE) (1 atoms): 72 s on 16 vCPUs (AMD EPYC).", "r²SCAN single point in VASP, with Bader's charges by critic2 (123 atoms): 191 s on 32 vCPUs (Intel Xeon)."]}